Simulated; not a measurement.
{"material": "amorphous Si₁₀Ge₈Ga₇Te₇₅", "family": "chalcogenide glasses", "design": {"Ge": 8, "As": 0, "Sb": 0, "Si": 10, "Ga": 7, "chalcogens": {"Te": 100}}, "nominal_atomic_percent": {"Si": 10, "Ge": 8, "Ga": 7, "Te": 75.0}, "method": "One small cell of this glass, which a learned potential quenched from the melt. r²SCAN-D3 in the DFT code relaxed the atoms without spin, in a cell whose volume the potential had set, and HSE06 was run on the result. A gap lies between a cell's highest filled and lowest empty levels at Γ. The gap without tail states leaves about four orbitals per hundred atoms out of each band. The formation energy is from the elements' crystals, with no correction. The quench is many orders of magnitude faster than any real melt's, and the glass has no hydrogen or pores, so a deposited film may be denser or lighter. This composition may crystallise or unmix when it is really melted. In tests r²SCAN-D3 lowered the potential's resting cells by 20 to 75 meV/atom, so the potential's structures are approximate.", "check_against_measurements": "None of these values has been checked against measurements.", "atoms_in_the_cell": {"Ga": 6, "Ge": 7, "Si": 8, "Te": 61}, "shows_crystalline_order": false, "formation_energy_ev_per_atom": -0.007, "r2scan_gap_ev": 0.593, "r2scan_gap_without_tail_states_ev": 0.968, "hse06_gap_ev": 0.898, "hse06_gap_without_tail_states_ev": 1.336, "relaxation": {"converged": true, "steps": 15, "energy_change_ev": -2.887, "largest_force_left_ev_per_angstrom": 0.032}, "structure_from_the_learned_potential": {"cubic_cell_side_angstrom": 14.284, "positions_angstrom": {"Ga": [[12.635, 12.72, 10.093], [10.84, 0.165, 12.858], [8.753, 7.917, 3.243], [6.457, 9.141, 6.113], [9.623, 11.363, 3.03], [1.642, 2.602, 7.06]], "Ge": [[11.283, 13.99, 4.284], [3.582, 1.754, 3.052], [7.731, 3.543, 6.607], [12.425, 4.558, 13.473], [4.146, 6.708, 1.992], [10.629, 3.851, 10.08], [11.738, 7.419, 11.119]], "Si": [[1.051, 6.686, 3.8], [10.249, 10.502, 5.158], [7.232, 1.136, 11.494], [5.7, 0.844, 8.299], [4.457, 8.84, 13.335], [2.174, 4.542, 0.303], [5.003, 2.955, 9.076], [9.981, 10.649, 12.033]], "Te": [[5.993, 10.578, 12.303], [14.0, 6.093, 11.517], [7.969, 0.998, 7.241], [11.658, 8.229, 8.636], [6.901, 0.8, 13.983], [1.591, 12.904, 4.064], [6.216, 3.422, 11.229], [4.905, 10.714, 4.717], [2.238, 11.683, 12.223], [4.094, 14.146, 6.656], [13.78, 4.762, 4.254], [5.234, 14.022, 2.851], [5.897, 13.626, 10.316], [2.225, 12.201, 9.49], [1.713, 11.858, 1.473], [8.262, 3.219, 0.031], [4.314, 3.581, 1.311], [3.93, 2.559, 5.575], [9.867, 5.682, 11.859], [12.114, 6.358, 1.225], [3.033, 5.342, 12.307], [12.085, 12.048, 5.928], [10.19, 11.768, 9.803], [9.106, 7.174, 8.33], [12.619, 0.747, 8.691], [8.41, 10.754, 6.809], [2.54, 2.796, 9.538], [2.429, 10.223, 5.937], [9.245, 12.477, 13.606], [10.949, 8.151, 4.676], [4.006, 13.176, 0.54], [2.932, 8.179, 7.856], [7.745, 9.983, 2.035], [13.227, 13.535, 12.477], [12.54, 13.774, 1.958], [0.31, 0.327, 6.801], [4.283, 9.41, 1.52], [11.387, 2.022, 5.513], [3.396, 6.331, 4.579], [8.146, 8.884, 11.996], [12.058, 9.426, 12.766], [10.082, 4.695, 7.433], [9.37, 6.302, 1.229], [0.016, 8.77, 4.759], [9.685, 1.242, 10.672], [14.16, 10.863, 9.007], [1.395, 6.839, 1.229], [7.45, 3.401, 3.987], [5.443, 6.514, 13.177], [13.262, 3.563, 10.332], [0.159, 4.77, 6.901], [1.075, 1.179, 2.931], [10.176, 3.705, 3.653], [5.474, 8.755, 8.535], [10.817, 2.174, 0.346], [11.932, 11.115, 1.747], [5.744, 4.911, 7.667], [0.258, 2.975, 0.13], [6.973, 6.933, 4.855], [8.824, 13.781, 3.464], [2.228, 8.91, 12.15]]}}, "structure_relaxed_by_dft": {"cubic_cell_side_angstrom": 14.284, "positions_angstrom": {"Ga": [[12.677, 12.968, 10.075], [10.815, 0.143, 12.941], [8.882, 7.675, 2.843], [6.151, 8.826, 6.163], [9.192, 11.277, 3.061], [1.572, 2.893, 7.315]], "Ge": [[11.038, 13.865, 3.961], [3.102, 1.85, 3.11], [7.923, 3.361, 6.403], [12.504, 4.458, 13.502], [4.808, 6.786, 2.599], [10.512, 3.636, 10.068], [11.797, 7.325, 10.956]], "Si": [[1.183, 6.774, 3.979], [9.875, 10.326, 5.144], [7.165, 1.293, 11.557], [5.704, 1.074, 8.26], [4.804, 8.979, 13.58], [2.256, 4.903, 0.596], [5.203, 3.244, 8.997], [9.956, 10.752, 11.684]], "Te": [[5.867, 10.665, 12.057], [13.919, 5.907, 11.51], [7.953, 0.902, 7.192], [11.83, 7.852, 8.374], [6.765, 0.874, 13.98], [1.271, 13.018, 4.158], [6.671, 3.685, 10.976], [4.574, 10.725, 5.264], [1.953, 11.577, 12.626], [4.005, 0.219, 6.561], [14.079, 4.698, 4.168], [4.91, 14.25, 2.969], [5.746, 13.895, 10.305], [2.346, 12.158, 9.975], [2.049, 11.419, 1.964], [8.264, 3.202, 0.262], [4.219, 3.692, 1.629], [3.644, 2.878, 5.536], [9.806, 5.707, 11.507], [12.282, 6.425, 1.088], [3.305, 5.563, 12.652], [11.603, 12.066, 5.844], [10.411, 11.813, 9.468], [9.325, 7.008, 7.708], [12.501, 0.807, 8.414], [8.335, 9.994, 7.159], [2.806, 3.54, 9.574], [2.112, 10.281, 6.482], [9.103, 12.473, 13.293], [10.973, 8.152, 4.344], [3.735, 13.269, 0.68], [2.571, 8.054, 8.153], [7.947, 9.703, 1.36], [13.262, 13.829, 12.42], [12.373, 13.387, 1.703], [0.839, 0.379, 7.431], [5.079, 9.666, 1.818], [11.521, 1.849, 5.172], [3.46, 6.432, 4.958], [8.014, 9.109, 11.311], [11.807, 9.305, 12.665], [10.238, 4.266, 7.414], [9.521, 6.168, 0.801], [0.144, 8.979, 4.796], [9.62, 1.119, 10.718], [14.23, 11.074, 9.172], [1.485, 7.178, 1.501], [7.857, 3.279, 3.768], [5.775, 6.648, 13.29], [13.135, 3.251, 10.135], [14.065, 4.701, 6.915], [0.67, 0.979, 2.656], [10.531, 3.901, 3.585], [5.187, 8.439, 8.623], [10.663, 1.77, 0.682], [11.65, 10.745, 1.974], [6.104, 4.963, 7.377], [0.55, 3.189, 0.038], [6.904, 6.896, 4.423], [8.56, 13.742, 3.248], [2.43, 8.839, 12.701]]}}, "run_times": ["a learned potential's quench at 0.5 K/ps in LAMMPS, 4 melts to a run, 4 runs (400 atoms): 5,703 to 6,991 s each on 4 vCPUs (AMD EPYC).", "a learned potential's quench of 6 small cells in LAMMPS (80 atoms): 250 s on 4 vCPUs (AMD EPYC).", "r²SCAN-D3 relaxation, 6 runs (78 to 82 atoms): 161 to 599 s each on 16 vCPUs (AMD EPYC, Intel Xeon).", "r²SCAN-D3 single point, 6 runs (78 to 82 atoms): 8 to 19 s each on 16 vCPUs (AMD EPYC, Intel Xeon).", "HSE06 single point, 6 runs (78 to 82 atoms): 34 to 101 s each on 16 vCPUs (AMD EPYC, Intel Xeon)."]}